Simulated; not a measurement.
{"material": "Pm-3m ScPt₃(111) on P3₂21 SiO₂(10-10)", "family": "metals on semiconductors and insulators", "design": {"substrate": "SiO2", "film": "ScPt3", "fit": 1}, "method": "One abrupt interface between two stoichiometric slabs in vacuum, at 0 K, with the film strained to the substrate. Indices are on the axes of each space group's standard setting. Each crystal was relaxed beforehand in r²SCAN+rVV10 in VASP. The learned potential PET-MAD ranked its faces and endings, and with D3 chose the arrangement, and but for magnetic metals and some other magnets set the film's thinning and inner displacements and each slab's far face, which DFT holds as they are. r²SCAN+rVV10 in our DFT code (PAW, 480 eV, dipole correction) relaxed up to 6 Å on each side of the interface, and the same atoms of each slab alone, for up to three pairs of endings. The values are those of the pair with the highest work of separation less the cost of its two cuts, which is the potential's less what the bare slabs gain in DFT. That pair's bare substrate is then looked up in a table, made once beforehand, of the slabs that this library's calculations relaxed for the same cut of that face. The lowest in the same cell and on the same k-mesh is taken, unless one on another mesh, or in a smaller cell that tiles this one, is clearly lower. Any with more paired anions is passed over. The table's slab is run as it stands, in this cell and on this k-mesh, and here it's 0.68 J/m² lower than the search's own. So the work of separation, the substrate's bare levels and the dipole are that slab's. The bare film is the search's own, and may not be its lowest. The field that carries the joined cell's band edges to the interface is still fitted with the search's own slab. Band edges are those of the unstrained bulk crystals in HSE06, plus any spin–orbit shift, lined up by the atoms' potentials in each slab's middle, and followed to the interface along any field there.", "check_against_measurements": {"summary": "The barriers were compared with published measurements on 249 pairs, whatever face was measured and with a pair's two barriers related by its measured gap, and were 0.45 eV off for electrons and 0.53 for holes (root mean square), with the largest misses on wide gaps. Their differences between two substrates under one metal beat predicting none, though for electrons only narrowly without the gaps of over 5 eV, but those between two metals on one substrate didn't: they were 0.44 eV off against 0.38, though 70% of those measured at 0.2 eV or more had the right sign. The works were compared with those of 62 pairs, mostly from liquid drops on ceramics or glass and then raised by 28% (the median by which the solid metals' calculated surface energies exceed their liquids' measured surface tensions), and were 0.76 J/m² too high on average, most of all on nitrides, SiC and diamond, and their differences were worse than predicting none (1.04 against 0.54 J/m²). The dipole is unchecked. Where two metals' barriers were calculated to differ by 0.65 eV or more, the measured difference was typically a third of that, so a ranking of metals is the calculation's, and may not hold in real contacts. The 25 electron barriers that were calculated at 0.6 eV or less, with 1.5 eV or more for holes, were 0.5 eV too low on average. About a fifth of the library was added after this comparison: most of its magnets, ordered alloys and semimetals, every crystal of over 24 atoms, and those with Pr, Nd or a noble gas. Eleven electron barriers with those metals, seven of them Cr's, were then 0.77 eV off, or 0.43 without Cr on BN, which was 2.2 eV too low. Three more were stopped unfinished.", "properties": {"electron barrier": {"bar": "missed, with an error in a change of substrate of 0.63 eV, against a bar of 0.40 and 1.31 for predicting no change", "least_change_taken_as_resolved": "0.65 eV"}, "hole barrier": {"bar": "missed, with an error in a change of substrate of 0.80 eV, against a bar of 0.40 and 1.71 for predicting no change", "least_change_taken_as_resolved": "0.8 eV"}}, "failed": {"a barrier's change between two metals on one substrate": "an error of 0.44 eV, against a bar of 0.40 and 0.38 for predicting no change", "work of separation": "an error in a change of 1.04 J/m², against a bar of 0.45 and 0.54 for predicting no change"}}, "known_limit": "Against measurements of liquid metals on crystals with a gap, this method's works of separation did worse than predicting no change. They are those of ideal, clean faces, and can be many times the measured ones, above all on diamond, SiC and nitrides.", "warnings": ["Nothing tests how far the two crystals would react in time, or whether this interface could be grown. Other faces, endings or oxygen contents can give very different values."], "caution": "Some of these results are doubtful; see the notes after them.", "substrate": {"formula": "SiO2", "space_group": "P3_221", "lattice_lengths_A": [4.874, 4.874, 5.383], "face": "(10-10)", "cells_in_the_ending": 1, "outer_planes_before_relaxing": "O, SiO at 0.7 Å, SiO at 1.2 Å, O at 1.9 Å", "on_the_relaxed_bare_face": "each element's outermost atom lies at a depth of 0.0 Å for O and 0.6 Å for Si", "hse06_gap_eV": 7.86, "r2scan_rvv10_gap_without_spin_orbit_coupling_eV": 6.59, "spin_orbit_coupling_included": false, "bare_ionisation_energy_eV": 9.02, "bare_electron_affinity_eV": 1.15}, "film": {"formula": "ScPt3", "space_group": "Pm-3m", "lattice_lengths_A": [3.973, 3.973, 3.973], "face": "(111)", "cells_in_the_ending": 1, "outer_planes_before_relaxing": "ScPt₃, ScPt₃ at 2.3 Å", "on_the_relaxed_bare_face": "each element's outermost atom lies at a depth of 0.0 Å for Sc and 0.1 Å for Pt", "note": "The lattice lengths are the unstrained crystal's, and the bare levels the strained film's.", "bare_work_function_eV": 4.98}, "fit": "2 cells of ScPt₃(111) on 2 of SiO₂(10-10), with [10-1] along [0001], in 52.5 Å² and 138 atoms; the film is strained by +0.2% and −4.2% in the plane and +1.8% along its normal", "values": {"electron_barrier_eV": 3.99, "hole_barrier_eV": 3.87, "work_of_separation_J_per_m2": 2.13, "shortest_distance_across_A": 1.92, "interface_dipole_eV": -0.17}, "standard_errors": {}, "definitions": {"electron_barrier_eV": "The substrate's conduction edge less the Fermi level.", "hole_barrier_eV": "The Fermi level less the substrate's valence edge.", "work_of_separation_J_per_m2": "The energy to part the interface into two relaxed slabs, with the film still strained.", "shortest_distance_across_A": "The shortest distance between an atom of the substrate and one of the film.", "interface_dipole_eV": "How far joining raises the film's levels against the substrate's, from where a common vacuum level puts them."}, "search": ["the learned potential PET-MAD, with D3's dispersion, relaxed 32 placings of 2 pairs of endings, and has a work of separation of 2.79 J/m² for this one, against its own bare slabs", "SiO₂ ends, before relaxing and in one cell of its face, in O, SiO at 0.7 Å, SiO at 1.2 Å, O at 1.9 Å", "ScPt₃ ends, before relaxing and in one cell of its face, in ScPt₃, ScPt₃ at 2.3 Å"], "other_endings": ["with SiO₂ ending in O, Si at 0.6 Å, O at 1.1 Å, O at 1.7 Å, the search's own cells rank 0.29 J/m² behind in the same DFT, and that pair was taken no further"], "bonding": "shortest distance across 1.92 Å (Sc–O, the film's atom first); contacts within 1.17 times their covalent radii and 0.7 Å of both atoms' shortest: Sc–O 5.7 per nm² at 1.92–2.24 Å, Pt–O 3.8 per nm² at 2.22–2.34 Å, Pt–Si 3.8 per nm² at 2.32–2.34 Å", "structure": {"cell_A": [[0.0, 5.383, 0.0], [-9.748, 0.0, 0.0], [0.0, 0.0, 48.0]], "symbols": "O Si O O O Si Si O O O Si O O O Si Si O O O Si O O O Si Si O O O Si O O O Si Si O O O Si O O O Si Si O O O Si O O O Si Si O O O Si O O O Si Si O O O Si O O O Si Si O O O Si O O O Si Si O O O Si O O O Si Si O O Sc Pt Pt Pt Sc Pt Pt Pt Sc Pt Pt Pt Sc Pt Pt Pt Sc Pt Pt Pt Sc Pt Pt Pt Sc Pt Pt Pt Sc Pt Pt Pt Sc Pt Pt Pt Sc Pt Pt Pt Sc Pt Pt Pt Sc Pt Pt Pt", "substrate_atoms": 90, "positions_from_the_learned_potential_A": [[-0.4, 4.51, 6.78], [-4.91, 3.75, 8.04], [-0.74, 2.42, 8.58], [-3.8, 4.2, 9.13], [-2.75, 1.18, 9.72], [-1.28, 1.79, 9.97], [-3.71, 5.38, 10.24], [-0.32, 0.6, 10.47], [-1.31, 2.97, 11.07], [-3.18, 4.76, 11.63], [-2.26, 3.58, 12.23], [-3.2, 2.4, 12.79], [-1.33, 4.19, 13.39], [-0.35, 1.19, 13.96], [-3.74, 1.79, 14.19], [-1.31, 0.0, 14.49], [-2.78, 0.6, 14.72], [-3.77, 2.98, 15.28], [-0.76, 4.78, 15.88], [-4.7, 3.59, 16.45], [-0.76, 2.4, 17.02], [-3.77, 4.19, 17.62], [-2.78, 1.19, 18.18], [-1.31, 1.79, 18.41], [-3.74, 0.0, 18.71], [-0.35, 0.6, 18.94], [-1.33, 2.98, 19.5], [-3.2, 4.78, 20.1], [-2.26, 3.59, 20.67], [-3.2, 2.4, 21.24], [-1.33, 4.19, 21.84], [-0.35, 1.19, 22.41], [-3.74, 1.79, 22.63], [-1.31, 0.01, 22.92], [-2.78, 0.6, 23.14], [-3.76, 2.98, 23.73], [-0.74, 4.82, 24.33], [-4.81, 3.49, 24.85], [-1.05, 2.45, 25.37], [-3.98, 3.89, 26.19], [-3.02, 0.9, 26.26], [-1.66, 1.66, 26.61], [-3.97, 5.24, 27.12], [-0.59, 0.54, 27.2], [-1.87, 2.46, 28.01], [-5.28, 4.51, 6.78], [-0.03, 3.75, 8.04], [-5.61, 2.42, 8.58], [-8.67, 4.2, 9.13], [-7.62, 1.18, 9.72], [-6.15, 1.79, 9.97], [-8.59, 5.38, 10.24], [-5.19, 0.6, 10.47], [-6.19, 2.97, 11.07], [-8.05, 4.76, 11.63], [-7.13, 3.58, 12.23], [-8.07, 2.4, 12.79], [-6.2, 4.19, 13.39], [-5.22, 1.19, 13.96], [-8.62, 1.79, 14.19], [-6.18, 0.0, 14.49], [-7.66, 0.6, 14.72], [-8.64, 2.98, 15.28], [-5.64, 4.78, 15.88], [-9.57, 3.59, 16.45], [-5.64, 2.4, 17.02], [-8.64, 4.19, 17.62], [-7.66, 1.19, 18.18], [-6.18, 1.79, 18.41], [-8.62, 0.0, 18.71], [-5.22, 0.6, 18.94], [-6.2, 2.98, 19.5], [-8.07, 4.78, 20.1], [-7.14, 3.59, 20.67], [-8.07, 2.4, 21.24], [-6.2, 4.19, 21.84], [-5.22, 1.19, 22.41], [-8.62, 1.79, 22.63], [-6.18, 0.0, 22.93], [-7.66, 0.6, 23.14], [-8.71, 2.93, 23.79], [-5.62, 4.78, 24.31], [-9.68, 3.56, 24.91], [-5.86, 2.28, 25.12], [-8.85, 4.01, 26.22], [-7.9, 1.06, 26.38], [-6.42, 1.7, 26.52], [-8.77, 5.32, 27.19], [-5.48, 0.47, 27.03], [-6.4, 2.93, 27.55], [-9.08, 3.63, 41.22], [-6.65, 4.99, 41.15], [-9.05, 0.94, 41.16], [-6.65, 2.27, 41.15], [-7.48, 0.94, 38.88], [-0.17, 4.98, 38.84], [-7.49, 3.63, 38.84], [-0.17, 2.29, 38.84], [-1.01, 0.94, 36.53], [-8.32, 2.28, 36.53], [-1.01, 3.63, 36.53], [-8.32, 4.98, 36.53], [-9.13, 3.63, 34.2], [-6.69, 4.98, 34.2], [-9.13, 0.94, 34.2], [-6.69, 2.28, 34.2], [-7.54, 0.97, 31.9], [-0.25, 4.98, 31.86], [-7.52, 3.69, 31.88], [-0.23, 2.28, 31.92], [-1.06, 0.99, 29.31], [-8.41, 2.26, 29.68], [-1.09, 3.73, 29.66], [-8.4, 4.95, 29.46], [-4.21, 0.94, 41.22], [-1.78, 2.3, 41.15], [-4.17, 3.63, 41.16], [-1.78, 4.96, 41.15], [-2.61, 3.63, 38.88], [-5.04, 2.29, 38.84], [-2.62, 0.94, 38.84], [-5.05, 4.98, 38.84], [-5.88, 3.63, 36.53], [-3.44, 4.98, 36.53], [-5.88, 0.94, 36.53], [-3.44, 2.28, 36.53], [-4.26, 0.94, 34.2], [-1.82, 2.28, 34.2], [-4.26, 3.63, 34.2], [-1.82, 4.98, 34.2], [-2.67, 3.62, 31.91], [-5.08, 2.31, 31.88], [-2.64, 0.91, 31.86], [-5.07, 4.98, 31.91], [-5.99, 3.64, 29.26], [-3.56, 5.09, 29.43], [-6.02, 0.92, 29.7], [-3.58, 2.39, 29.65]], "relaxed_positions_A": [[-0.4, 4.51, 6.78], [-4.91, 3.75, 8.04], [-0.74, 2.42, 8.58], [-3.8, 4.2, 9.13], [-2.75, 1.18, 9.72], [-1.28, 1.79, 9.97], [-3.71, 5.38, 10.24], [-0.32, 0.6, 10.47], [-1.31, 2.97, 11.07], [-3.18, 4.76, 11.63], [-2.26, 3.58, 12.23], [-3.2, 2.4, 12.79], [-1.33, 4.19, 13.39], [-0.35, 1.19, 13.96], [-3.74, 1.79, 14.19], [-1.31, 0.0, 14.49], [-2.78, 0.6, 14.72], [-3.77, 2.98, 15.28], [-0.76, 4.78, 15.88], [-4.7, 3.59, 16.45], [-0.76, 2.4, 17.02], [-3.77, 4.19, 17.62], [-2.78, 1.19, 18.18], [-1.31, 1.79, 18.41], [-3.74, 0.0, 18.71], [-0.35, 0.6, 18.94], [-1.33, 2.98, 19.5], [-3.2, 4.78, 20.1], [-2.26, 3.59, 20.67], [-3.2, 2.4, 21.24], [-1.33, 4.19, 21.84], [-0.35, 1.19, 22.41], [-3.74, 1.79, 22.63], [-1.3, 0.0, 22.92], [-2.78, 0.6, 23.14], [-3.77, 2.98, 23.73], [-0.74, 4.82, 24.33], [-4.81, 3.48, 24.85], [-1.05, 2.44, 25.34], [-3.98, 3.87, 26.19], [-3.02, 0.88, 26.25], [-1.66, 1.65, 26.59], [-3.96, 5.22, 27.12], [-0.59, 0.54, 27.18], [-1.87, 2.47, 27.99], [-5.28, 4.51, 6.78], [-0.03, 3.75, 8.04], [-5.61, 2.42, 8.58], [-8.67, 4.2, 9.13], [-7.62, 1.18, 9.72], [-6.15, 1.79, 9.97], [-8.59, 5.38, 10.24], [-5.19, 0.6, 10.47], [-6.19, 2.97, 11.07], [-8.05, 4.76, 11.63], [-7.13, 3.58, 12.23], [-8.07, 2.4, 12.79], [-6.2, 4.19, 13.39], [-5.22, 1.19, 13.96], [-8.62, 1.79, 14.19], [-6.18, 0.0, 14.49], [-7.66, 0.6, 14.72], [-8.64, 2.98, 15.28], [-5.64, 4.78, 15.88], [-9.57, 3.59, 16.45], [-5.64, 2.4, 17.02], [-8.64, 4.19, 17.62], [-7.66, 1.19, 18.18], [-6.18, 1.79, 18.41], [-8.62, 0.0, 18.71], [-5.22, 0.6, 18.94], [-6.2, 2.98, 19.5], [-8.07, 4.78, 20.1], [-7.14, 3.59, 20.67], [-8.07, 2.4, 21.24], [-6.2, 4.19, 21.84], [-5.22, 1.19, 22.41], [-8.62, 1.79, 22.63], [-6.17, 0.0, 22.93], [-7.66, 0.6, 23.14], [-8.7, 2.94, 23.78], [-5.62, 4.78, 24.32], [-9.68, 3.54, 24.91], [-5.87, 2.29, 25.14], [-8.86, 3.99, 26.23], [-7.91, 1.04, 26.35], [-6.43, 1.67, 26.53], [-8.77, 5.31, 27.19], [-5.48, 0.44, 27.02], [-6.41, 2.84, 27.63], [-9.08, 3.68, 41.19], [-6.65, 5.04, 41.12], [-9.04, 0.99, 41.13], [-6.65, 2.32, 41.13], [-7.47, 0.99, 38.86], [-0.16, 5.02, 38.81], [-7.48, 3.68, 38.81], [-0.16, 2.33, 38.81], [-1.0, 0.99, 36.51], [-8.31, 2.33, 36.51], [-1.0, 3.68, 36.51], [-8.31, 5.02, 36.51], [-9.12, 3.68, 34.17], [-6.69, 5.02, 34.17], [-9.12, 0.99, 34.17], [-6.69, 2.33, 34.17], [-7.53, 1.01, 31.88], [-0.23, 5.03, 31.83], [-7.5, 3.73, 31.85], [-0.22, 2.33, 31.88], [-1.05, 1.01, 29.32], [-8.4, 2.28, 29.66], [-1.1, 3.75, 29.63], [-8.4, 4.96, 29.46], [-4.2, 0.99, 41.19], [-1.77, 2.35, 41.12], [-4.17, 3.68, 41.13], [-1.77, 5.01, 41.13], [-2.6, 3.68, 38.86], [-5.04, 2.33, 38.81], [-2.61, 0.99, 38.81], [-5.04, 5.02, 38.81], [-5.87, 3.68, 36.51], [-3.44, 5.02, 36.51], [-5.87, 0.99, 36.51], [-3.44, 2.33, 36.51], [-4.25, 0.99, 34.17], [-1.81, 2.33, 34.17], [-4.25, 3.68, 34.17], [-1.81, 5.02, 34.17], [-2.66, 3.67, 31.88], [-5.07, 2.35, 31.84], [-2.63, 0.94, 31.83], [-5.08, 5.03, 31.87], [-5.97, 3.69, 29.3], [-3.56, 5.12, 29.43], [-6.0, 0.95, 29.67], [-3.55, 2.43, 29.63]], "largest_force_eV_per_A": 0.05}, "notes_on_the_results": {"warnings": ["Alone, the slab of SiO₂ has states deep in its gap, as a face that isn't fully reconstructed does. Its bare levels, the dipole and the work may therefore be far from a real surface's, and so may the line-up where the crystals hardly bond.", "Alone, the slab of SiO₂ has rearranged, moving an atom of O by 2.5 Å. Its bare levels are that slab's, and the work is measured against it.", "The method joins the film to the table's slab again only where under 0.5 J/m² of work is left, so this joined cell is the search's own, and may not be the lowest. A lower one would have a higher work, and could have another line-up and dipole.", "The comparison with measurements had each search's own bare slabs and joined cell, so it doesn't test a work that is found this way."]}, "run_times": ["structure search with the learned potential PET-MAD and D3 (138 atoms): 537 s on 16 vCPUs (AMD EPYC).", "r²SCAN+rVV10 potentials and edges of a bulk crystal in our DFT code (9 atoms): 8 s on 16 vCPUs (AMD EPYC).", "HSE06 band edges of a bulk crystal in our DFT code (9 atoms): 16 s on 16 vCPUs (AMD EPYC).", "r²SCAN+rVV10 relaxation of a slab in our DFT code, 5 runs (48 to 138 atoms): 40 to 388 s each on 16 vCPUs (AMD EPYC).", "r²SCAN+rVV10 single point of a slab in our DFT code, 5 runs (48 to 138 atoms): 48 to 378 s each on 16 vCPUs (AMD EPYC).", "r²SCAN+rVV10 single point of the table's slab in our DFT code (90 atoms): 75 s on 16 vCPUs (Intel Xeon).", "HSE06 band edges of SiO₂, at listed points and over the zone, in our DFT code (9 atoms): 8 s on 16 vCPUs (AMD EPYC)."]}